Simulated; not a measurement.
{"material": "I4/mmm NbPd₃(112) on R-3 MgPSe₃(0001)", "family": "metals on semiconductors and insulators", "design": {"substrate": "MgPSe3", "film": "NbPd3", "fit": 1}, "method": "One abrupt interface between two stoichiometric slabs in vacuum, at 0 K, with the film strained to the substrate. Indices are on the axes of each space group's standard setting. Each crystal was relaxed beforehand in r²SCAN+rVV10 in VASP. The learned potential PET-MAD ranked its faces and endings, and with D3 chose the arrangement, and but for magnetic metals and some other magnets set the film's thinning and inner displacements and each slab's far face, which DFT holds as they are. r²SCAN+rVV10 in our DFT code (PAW, 480 eV, dipole correction) relaxed up to 6 Å on each side of the interface, and the same atoms of each slab alone, for up to three pairs of endings. The values are those of the pair with the highest work of separation less the cost of its two cuts, which is the potential's less what the bare slabs gain in DFT. Band edges are those of the unstrained bulk crystals in HSE06, plus any spin–orbit shift from r²SCAN in VASP, lined up by the atoms' potentials in each slab's middle, and followed to the interface along any field there.", "check_against_measurements": {"summary": "The barriers were compared with published measurements on 249 pairs, whatever face was measured and with a pair's two barriers related by its measured gap, and were 0.45 eV off for electrons and 0.53 for holes (root mean square), with the largest misses on wide gaps. Their differences between two substrates under one metal beat predicting none, though for electrons only narrowly without the gaps of over 5 eV, but those between two metals on one substrate didn't: they were 0.44 eV off against 0.38, though 70% of those measured at 0.2 eV or more had the right sign. The works were compared with those of 62 pairs, mostly from liquid drops on ceramics or glass and then raised by 28% (the median by which the solid metals' calculated surface energies exceed their liquids' measured surface tensions), and were 0.76 J/m² too high on average, most of all on nitrides, SiC and diamond, and their differences were worse than predicting none (1.04 against 0.54 J/m²). The dipole is unchecked. Where two metals' barriers were calculated to differ by 0.65 eV or more, the measured difference was typically a third of that, so a ranking of metals is the calculation's, and may not hold in real contacts. The 25 electron barriers that were calculated at 0.6 eV or less, with 1.5 eV or more for holes, were 0.5 eV too low on average. About a fifth of the library was added after this comparison: most of its magnets, ordered alloys and semimetals, every crystal of over 24 atoms, and those with Pr, Nd or a noble gas. Eleven electron barriers with those metals, seven of them Cr's, were then 0.77 eV off, or 0.43 without Cr on BN, which was 2.2 eV too low. Three more were stopped unfinished.", "properties": {"electron barrier": {"bar": "missed, with an error in a change of substrate of 0.63 eV, against a bar of 0.40 and 1.31 for predicting no change", "least_change_taken_as_resolved": "0.65 eV"}, "hole barrier": {"bar": "missed, with an error in a change of substrate of 0.80 eV, against a bar of 0.40 and 1.71 for predicting no change", "least_change_taken_as_resolved": "0.8 eV"}}, "failed": {"a barrier's change between two metals on one substrate": "an error of 0.44 eV, against a bar of 0.40 and 0.38 for predicting no change", "work of separation": "an error in a change of 1.04 J/m², against a bar of 0.45 and 0.54 for predicting no change"}}, "known_limit": "Against measurements of liquid metals on crystals with a gap, this method's works of separation did worse than predicting no change. They are those of ideal, clean faces, and can be many times the measured ones, above all on diamond, SiC and nitrides. Our DFT code often warns that a k-mesh, which is shifted off Γ, lacks the crystal's symmetry. For 107 bulk crystals with that warning, the HSE06 gaps were within 0.1 eV of VASP's. Its effect on the slabs is untested.", "warnings": ["Nothing tests how far the two crystals would react in time, or whether this interface could be grown. Other faces, endings or oxygen contents can give very different values."], "caution": "Some of these results are doubtful; see the notes after them.", "substrate": {"formula": "MgPSe3", "space_group": "R-3", "lattice_lengths_A": [6.392, 6.392, 20.19], "face": "(0001)", "cells_in_the_ending": 1, "outer_planes_before_relaxing": "Se₃, P at 0.6 Å, Mg₂ at 1.7 Å, P at 2.8 Å", "on_the_relaxed_bare_face": "each element's outermost atom lies at a depth of 0.0 Å for Se, 0.6 Å for P and 1.7 Å for Mg", "hse06_gap_eV": 3.0, "r2scan_rvv10_gap_without_spin_orbit_coupling_eV": 2.45, "spin_orbit_coupling_included": true, "bare_ionisation_energy_eV": 6.61, "bare_electron_affinity_eV": 3.61}, "film": {"formula": "NbPd3", "space_group": "I4/mmm", "lattice_lengths_A": [3.896, 3.896, 7.995], "face": "(112)", "cells_in_the_ending": 1, "outer_planes_before_relaxing": "NbPd₃, NbPd₃ at 2.3 Å", "on_the_relaxed_bare_face": "each element's outermost atom lies at a depth of 0.0 Å for Pd and 0.2 Å for Nb", "note": "The lattice lengths are the unstrained crystal's, and the bare levels the strained film's.", "bare_work_function_eV": 4.93}, "fit": "4 cells of NbPd₃(112) on 3 of MgPSe₃(0001), with [02-1] along [10-10], in 106.1 Å² and 186 atoms; the film is strained by +0.5% and −1.3% in the plane and +0.5% along its normal", "values": {"electron_barrier_eV": 1.47, "hole_barrier_eV": 1.53, "work_of_separation_J_per_m2": 1.28, "shortest_distance_across_A": 2.3, "interface_dipole_eV": -0.15}, "standard_errors": {}, "definitions": {"electron_barrier_eV": "The substrate's conduction edge less the Fermi level.", "hole_barrier_eV": "The Fermi level less the substrate's valence edge.", "work_of_separation_J_per_m2": "The energy to part the interface into two relaxed slabs, with the film still strained.", "shortest_distance_across_A": "The shortest distance between an atom of the substrate and one of the film.", "interface_dipole_eV": "How far joining raises the film's levels against the substrate's, from where a common vacuum level puts them."}, "search": ["the learned potential PET-MAD, with D3's dispersion, relaxed 32 placings, and has a work of separation of 1.49 J/m² for this one", "MgPSe₃ ends, before relaxing and in one cell of its face, in Se₃, P at 0.6 Å, Mg₂ at 1.7 Å, P at 2.8 Å", "NbPd₃ ends, before relaxing and in one cell of its face, in NbPd₃, NbPd₃ at 2.3 Å"], "other_endings": [], "bonding": "shortest distance across 2.30 Å (Pd–P, the film's atom first); contacts within 1.17 times their covalent radii and 0.7 Å of both atoms' shortest: Pd–P 3.8 per nm² at 2.30–2.70 Å, Nb–Se 6.6 per nm² at 2.48–3.02 Å, Pd–Se 11.3 per nm² at 2.49–2.92 Å, Nb–P 0.9 per nm² at 2.55 Å", "structure": {"cell_A": [[0.0, 11.071, 0.0], [-9.588, -5.535, 0.0], [0.0, 0.0, 44.8]], "symbols": "Se Se Se P Mg Mg P Se Se Se Se Se Se P Mg Mg P Se Se Se Se Se Se P Mg Mg P Se Se Se Se Se Se P Mg Mg P Se Se Se Se Se Se P Mg Mg P Se Se Se Se Se Se P Mg Mg P Se Se Se Se Se Se P Mg Mg P Se Se Se Se Se Se P Mg Mg P Se Se Se Se Se Se P Mg Mg P Se Se Se Nb Pd Pd Pd Nb Pd Pd Pd Nb Pd Pd Pd Nb Pd Pd Pd Nb Pd Pd Pd Nb Pd Pd Pd Nb Pd Pd Pd Nb Pd Pd Pd Nb Pd Pd Pd Nb Pd Pd Pd Nb Pd Pd Pd Nb Pd Pd Pd Nb Pd Pd Pd Nb Pd Pd Pd Nb Pd Pd Pd Nb Pd Pd Pd Nb Pd Pd Pd Nb Pd Pd Pd Nb Pd Pd Pd Nb Pd Pd Pd Nb Pd Pd Pd Nb Pd Pd Pd Nb Pd Pd Pd Nb Pd Pd Pd", "substrate_atoms": 90, "positions_from_the_learned_potential_A": [[-2.15, 3.67, 7.21], [-2.14, 0.02, 7.21], [-5.31, 1.84, 7.21], [-3.2, 1.84, 7.81], [-6.4, 3.69, 8.92], [-6.4, 0.0, 8.93], [-3.2, 1.85, 10.03], [-4.24, 0.02, 10.63], [-4.26, 3.67, 10.63], [-1.09, 1.86, 10.63], [-5.36, 1.84, 13.92], [-8.51, 3.72, 13.92], [-5.3, 5.51, 13.92], [-6.39, 0.0, 14.52], [-3.2, 1.85, 15.61], [-6.39, 3.69, 15.66], [-3.2, 5.54, 16.74], [-4.23, 3.7, 17.34], [-1.07, 1.82, 17.34], [-4.28, 0.02, 17.34], [-5.33, 5.41, 20.72], [-5.28, 1.89, 20.6], [-8.35, 3.62, 20.6], [-6.31, 3.6, 21.49], [-3.09, 5.53, 22.11], [-3.04, 1.8, 22.09], [-6.51, 3.49, 23.86], [-7.85, 1.71, 23.8], [-7.69, 5.49, 23.95], [-3.43, 3.69, 23.94], [-5.34, -1.86, 7.21], [-5.34, 5.55, 7.21], [-8.5, -3.7, 7.21], [-6.39, 7.38, 7.81], [-0.0, 3.69, 8.92], [-0.0, 0.0, 8.93], [-6.39, -3.69, 10.03], [-7.44, 5.55, 10.63], [-7.46, -1.87, 10.63], [-4.28, 7.39, 10.63], [-8.55, -3.7, 13.92], [-2.12, 3.72, 13.92], [-8.5, -0.02, 13.92], [-9.59, -5.54, 14.52], [-6.39, 7.38, 15.61], [-9.59, -1.85, 15.66], [-6.39, -0.0, 16.74], [-7.43, -1.84, 17.34], [-4.27, 7.35, 17.34], [-7.48, 5.56, 17.34], [-8.62, -0.05, 20.61], [-8.47, -3.64, 20.47], [-2.02, 3.65, 20.53], [-9.55, -1.91, 21.32], [-6.44, 0.03, 22.1], [-6.4, 7.33, 22.12], [-0.05, 3.67, 23.63], [-0.84, 1.51, 23.88], [-1.31, 6.31, 24.12], [-7.36, -1.91, 23.79], [-8.54, 3.67, 7.21], [-8.53, 0.02, 7.21], [-2.11, 7.37, 7.21], [-0.0, 7.38, 7.81], [-3.2, -1.84, 8.92], [-3.2, 5.54, 8.93], [-0.0, 7.38, 10.03], [-1.05, 5.55, 10.63], [-1.06, 9.2, 10.63], [-7.48, 1.86, 10.63], [-2.16, 7.37, 13.92], [-5.32, -1.82, 13.92], [-2.11, -0.02, 13.92], [-3.2, 5.54, 14.52], [-0.0, 7.38, 15.61], [-3.2, -1.85, 15.66], [-0.0, 11.07, 16.74], [-1.04, 9.23, 17.34], [-7.47, 1.82, 17.34], [-1.09, 5.56, 17.34], [-2.21, -0.14, 20.59], [-2.27, 7.49, 20.62], [-5.25, -1.87, 20.72], [-3.23, -1.83, 21.7], [-9.56, 5.51, 21.89], [-0.15, 7.46, 22.03], [-4.25, -1.83, 24.39], [-4.5, 6.82, 24.15], [-4.61, 0.73, 23.93], [-1.01, 9.51, 24.09], [-3.6, -0.39, 37.36], [-1.2, 9.32, 37.59], [-5.98, -1.73, 37.53], [-3.58, 7.96, 37.53], [-6.76, -0.32, 35.36], [-4.38, -1.73, 35.27], [-1.97, -0.33, 35.25], [-4.37, 1.05, 35.25], [-2.75, 1.09, 33.0], [-5.15, 2.47, 33.0], [-5.15, -0.3, 33.0], [-2.75, 9.39, 33.0], [-5.9, 1.16, 30.75], [-3.5, -0.22, 30.72], [-3.5, 8.07, 30.74], [-5.91, -1.61, 30.74], [-4.28, -1.57, 28.49], [-6.67, -0.17, 28.48], [-4.27, 1.2, 28.45], [-1.88, -0.22, 28.42], [-4.98, 2.63, 25.68], [-2.6, 1.23, 26.22], [-2.67, 9.47, 26.09], [-5.08, -0.16, 26.24], [-6.0, 6.53, 37.36], [-3.59, 5.17, 37.59], [-8.37, 5.19, 37.53], [-5.97, 3.81, 37.53], [-9.15, -4.47, 35.36], [-6.78, 5.19, 35.27], [-4.37, 6.59, 35.25], [-6.77, -3.1, 35.25], [-5.15, 8.01, 33.0], [-7.55, -1.68, 33.0], [-7.54, 6.62, 33.0], [-5.15, 5.24, 33.0], [-8.32, -3.01, 30.75], [-5.92, 6.69, 30.77], [-5.91, 3.92, 30.74], [-8.32, 5.3, 30.74], [-6.68, 5.33, 28.5], [-9.08, -4.33, 28.46], [-6.71, -2.97, 28.53], [-4.3, 6.72, 28.53], [-7.47, -1.51, 26.38], [-5.09, -2.86, 26.33], [-5.05, 5.34, 26.29], [-7.44, 6.77, 26.26], [-1.21, 3.76, 37.36], [-8.39, -3.14, 37.59], [-3.58, 2.43, 37.53], [-1.18, 1.04, 37.53], [-4.36, 3.83, 35.36], [-1.98, 2.42, 35.27], [-9.16, -1.72, 35.25], [-1.97, 5.2, 35.25], [-0.35, 5.24, 33.0], [-2.75, 6.62, 33.0], [-2.75, 3.86, 33.0], [-0.35, 2.47, 33.0], [-3.52, 5.28, 30.73], [-1.13, 3.92, 30.75], [-1.12, 1.14, 30.73], [-3.52, 2.53, 30.73], [-1.9, 2.55, 28.46], [-4.29, 3.96, 28.46], [-1.89, 5.36, 28.47], [-9.11, -1.57, 28.5], [-2.7, 6.73, 26.12], [-0.21, 5.36, 26.19], [-0.22, 2.61, 26.23], [-2.66, 3.98, 26.3], [-8.4, 2.38, 37.36], [-5.99, 1.01, 37.59], [-1.18, 6.58, 37.53], [-8.37, -0.34, 37.53], [-1.96, 7.99, 35.36], [-9.17, 1.04, 35.27], [-6.76, 2.43, 35.25], [-9.16, 3.82, 35.25], [-7.54, 3.86, 33.0], [-0.35, 10.78, 33.0], [-0.35, 8.01, 33.0], [-7.55, 1.09, 33.0], [-1.12, 9.45, 30.73], [-8.31, 2.54, 30.73], [-8.31, -0.23, 30.74], [-1.12, 6.69, 30.73], [-9.09, 1.2, 28.43], [-1.9, 8.11, 28.41], [-9.08, 3.97, 28.46], [-6.67, 2.55, 28.5], [-0.16, 10.91, 25.97], [-7.39, 3.97, 26.29], [-7.43, 1.19, 26.22], [-0.24, 8.13, 26.25]], "relaxed_positions_A": [[-2.15, 3.67, 7.21], [-2.14, 0.02, 7.21], [-5.31, 1.84, 7.21], [-3.2, 1.84, 7.81], [-6.4, 3.69, 8.92], [-6.4, 0.0, 8.93], [-3.2, 1.85, 10.03], [-4.24, 0.02, 10.63], [-4.26, 3.67, 10.63], [-1.09, 1.86, 10.63], [-5.36, 1.84, 13.92], [-8.51, 3.72, 13.92], [-5.3, 5.51, 13.92], [-6.39, 0.0, 14.52], [-3.2, 1.85, 15.61], [-6.39, 3.69, 15.66], [-3.2, 5.54, 16.74], [-4.23, 3.7, 17.34], [-1.07, 1.82, 17.34], [-4.28, 0.02, 17.34], [-5.29, 5.38, 20.67], [-5.21, 1.82, 20.62], [-8.3, 3.59, 20.62], [-6.24, 3.55, 21.48], [-3.03, 5.54, 22.03], [-2.98, 1.81, 22.17], [-6.47, 3.42, 23.84], [-7.87, 1.68, 23.79], [-7.58, 5.41, 23.93], [-3.46, 3.78, 23.89], [-5.34, -1.86, 7.21], [-5.34, 5.55, 7.21], [-8.5, -3.7, 7.21], [-6.39, 7.38, 7.81], [-0.0, 3.69, 8.92], [-0.0, 0.0, 8.93], [-6.39, -3.69, 10.03], [-7.44, 5.55, 10.63], [-7.46, -1.87, 10.63], [-4.28, 7.39, 10.63], [-8.55, -3.7, 13.92], [-2.12, 3.72, 13.92], [-8.5, -0.02, 13.92], [-9.59, -5.54, 14.52], [-6.39, 7.38, 15.61], [-9.59, -1.85, 15.66], [-6.39, 0.0, 16.74], [-7.43, -1.84, 17.34], [-4.27, 7.35, 17.34], [-7.48, 5.56, 17.34], [-8.46, -0.13, 20.51], [-8.42, -3.73, 20.46], [-1.97, 3.61, 20.48], [-9.48, -1.95, 21.21], [-6.35, -0.02, 22.19], [-6.33, 7.29, 22.11], [-0.06, 3.75, 23.45], [-0.78, 1.63, 23.88], [-1.34, 6.42, 24.1], [-7.39, -1.98, 23.8], [-8.54, 3.67, 7.21], [-8.53, 0.02, 7.21], [-2.11, 7.37, 7.21], [-0.0, 7.38, 7.81], [-3.2, -1.84, 8.92], [-3.2, 5.54, 8.93], [-0.0, 7.38, 10.03], [-1.05, 5.55, 10.63], [-1.06, 9.2, 10.63], [-7.48, 1.86, 10.63], [-2.16, 7.37, 13.92], [-5.32, -1.82, 13.92], [-2.11, -0.02, 13.92], [-3.2, 5.54, 14.52], [0.0, 7.38, 15.61], [-3.2, -1.85, 15.66], [0.0, 11.07, 16.74], [-1.04, 9.23, 17.34], [-7.47, 1.82, 17.34], [-1.09, 5.56, 17.34], [-2.13, -0.14, 20.65], [-2.18, 7.43, 20.45], [-5.17, -1.88, 20.75], [-3.1, -1.94, 21.67], [-9.5, 5.47, 21.99], [-0.08, 7.3, 21.89], [-4.29, -1.87, 24.49], [-4.5, 6.84, 24.17], [-4.57, 0.82, 24.08], [-1.08, 9.66, 24.34], [-3.62, -0.36, 37.42], [-1.22, 9.35, 37.65], [-6.0, -1.7, 37.59], [-3.6, 7.99, 37.59], [-6.78, -0.29, 35.42], [-4.4, -1.7, 35.33], [-1.99, -0.3, 35.31], [-4.39, 1.08, 35.31], [-2.77, 1.12, 33.06], [-5.17, 2.5, 33.06], [-5.17, -0.27, 33.06], [-2.77, 9.42, 33.06], [-5.94, 1.18, 30.79], [-3.54, -0.21, 30.79], [-3.54, 8.09, 30.8], [-5.94, -1.59, 30.8], [-4.34, -1.57, 28.56], [-6.72, -0.13, 28.52], [-4.32, 1.21, 28.51], [-1.92, -0.2, 28.49], [-5.0, 2.7, 25.8], [-2.69, 1.24, 26.27], [-2.73, 9.46, 26.23], [-5.13, -0.16, 26.3], [-6.02, 6.56, 37.42], [-3.61, 5.2, 37.65], [-8.39, 5.22, 37.59], [-5.99, 3.84, 37.59], [-9.18, -4.44, 35.42], [-6.8, 5.22, 35.33], [-4.39, 6.62, 35.31], [-6.79, -3.07, 35.31], [-5.17, 8.04, 33.06], [-7.57, -1.65, 33.06], [-7.56, 6.65, 33.06], [-5.17, 5.27, 33.06], [-8.35, -2.98, 30.83], [-5.94, 6.71, 30.81], [-5.93, 3.94, 30.78], [-8.34, 5.32, 30.8], [-6.71, 5.33, 28.52], [-9.11, -4.3, 28.57], [-6.75, -2.93, 28.58], [-4.32, 6.73, 28.57], [-7.52, -1.51, 26.37], [-5.16, -2.86, 26.38], [-5.09, 5.38, 26.33], [-7.52, 6.76, 26.32], [-1.23, 3.79, 37.42], [-8.41, -3.11, 37.65], [-3.6, 2.46, 37.59], [-1.2, 1.07, 37.59], [-4.38, 3.86, 35.42], [-2.0, 2.45, 35.33], [-9.18, -1.69, 35.31], [-1.99, 5.23, 35.31], [-0.37, 5.27, 33.06], [-2.77, 6.65, 33.06], [-2.77, 3.89, 33.06], [-0.38, 2.5, 33.06], [-3.54, 5.31, 30.78], [-1.15, 3.93, 30.8], [-1.15, 1.16, 30.79], [-3.54, 2.56, 30.78], [-1.96, 2.57, 28.5], [-4.3, 3.97, 28.49], [-1.93, 5.37, 28.5], [-9.14, -1.54, 28.51], [-2.7, 6.75, 26.15], [-0.25, 5.39, 26.19], [-0.29, 2.61, 26.28], [-2.69, 4.02, 26.29], [-8.42, 2.41, 37.42], [-6.01, 1.05, 37.65], [-1.2, 6.61, 37.59], [-8.39, -0.31, 37.59], [-1.98, 8.02, 35.42], [-9.2, 1.07, 35.33], [-6.78, 2.47, 35.31], [-9.18, 3.85, 35.31], [-7.57, 3.89, 33.06], [-0.38, 10.81, 33.06], [-0.37, 8.04, 33.06], [-7.57, 1.12, 33.06], [-1.14, 9.47, 30.8], [-8.33, 2.55, 30.78], [-8.34, -0.22, 30.79], [-1.14, 6.7, 30.78], [-9.12, 1.2, 28.49], [-1.93, 8.12, 28.53], [-9.11, 3.99, 28.54], [-6.7, 2.6, 28.5], [-0.28, 10.96, 26.3], [-7.46, 4.02, 26.28], [-7.46, 1.22, 26.24], [-0.27, 8.15, 26.36]], "largest_force_eV_per_A": 0.063}, "notes_on_the_results": {"warnings": ["The joined cell has rearranged, moving an atom of P in MgPSe₃ by 1.5 Å, and another search could end elsewhere.", "The crystals have begun to react or mix, and the values include that. These atoms have lost at least half of their shortest bonds to their own crystal, and are bonded to the other: 1 Se of MgPSe₃ (from P to Pd), 2 Se of MgPSe₃ (from P to Nb) and 1 P of MgPSe₃ (from P to Pd)."]}, "run_times": ["structure search with the learned potential PET-MAD and D3 (186 atoms): 690 s on 16 vCPUs (AMD EPYC).", "r²SCAN+rVV10 potentials and edges of a bulk crystal in our DFT code (10 atoms): 7 s on 16 vCPUs (AMD EPYC).", "HSE06 band edges of a bulk crystal in our DFT code (10 atoms): 19 s on 16 vCPUs (Intel Xeon).", "r²SCAN+rVV10 relaxation of a slab in our DFT code, 3 runs (90 to 186 atoms): 60 to 1,015 s each on 16 vCPUs (AMD EPYC, Intel Xeon).", "r²SCAN+rVV10 single point of a slab in our DFT code (186 atoms): 399 s on 60 vCPUs (Intel Xeon).", "r²SCAN+rVV10 single point of a slab in our DFT code, 2 runs (90 to 96 atoms): 71 to 112 s each on 16 vCPUs (AMD EPYC)."]}